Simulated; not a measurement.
{"material": "amorphous Sb₂₅Si₁₁Ge₈Te₅₆", "family": "chalcogenide glasses", "design": {"Ge": 8, "As": 0, "Sb": 25, "Si": 11, "Ga": 0, "chalcogens": {"Te": 100}}, "nominal_atomic_percent": {"Sb": 25, "Si": 11, "Ge": 8, "Te": 56.0}, "method": "One small cell of this glass, which a learned potential quenched from the melt. r²SCAN-D3 in the DFT code relaxed the atoms without spin, in a cell whose volume the potential had set, and HSE06 was run on the result. A gap lies between a cell's highest filled and lowest empty levels at Γ. The gap without tail states leaves about four orbitals per hundred atoms out of each band. The formation energy is from the elements' crystals, with no correction. The quench is many orders of magnitude faster than any real melt's, and the glass has no hydrogen or pores, so a deposited film may be denser or lighter. This composition may crystallise or unmix when it is really melted. In tests r²SCAN-D3 lowered the potential's resting cells by 20 to 75 meV/atom, so the potential's structures are approximate.", "check_against_measurements": "None of these values has been checked against measurements.", "atoms_in_the_cell": {"Ge": 7, "Sb": 20, "Si": 9, "Te": 45}, "shows_crystalline_order": false, "formation_energy_ev_per_atom": 0.03, "r2scan_gap_ev": 0.638, "r2scan_gap_without_tail_states_ev": 0.98, "hse06_gap_ev": 0.912, "hse06_gap_without_tail_states_ev": 1.281, "relaxation": {"converged": true, "steps": 30, "energy_change_ev": -2.315, "largest_force_left_ev_per_angstrom": 0.061}, "structure_from_the_learned_potential": {"cubic_cell_side_angstrom": 14.091, "positions_angstrom": {"Ge": [[10.851, 6.509, 5.038], [5.434, 12.397, 5.879], [7.258, 7.252, 3.433], [12.749, 13.982, 6.238], [10.659, 11.625, 12.944], [6.711, 11.232, 13.905], [2.551, 4.165, 1.819]], "Sb": [[10.115, 9.057, 1.938], [2.272, 7.601, 10.767], [13.256, 11.228, 9.516], [6.216, 2.834, 11.329], [3.962, 3.763, 5.762], [1.26, 1.903, 2.799], [10.155, 4.938, 1.031], [2.881, 11.323, 11.195], [3.654, 6.484, 6.697], [9.134, 11.478, 10.676], [1.391, 4.104, 9.673], [10.542, 10.755, 7.152], [7.943, 0.01, 7.579], [9.474, 3.511, 9.074], [6.757, 13.082, 3.574], [5.199, 13.014, 10.613], [1.09, 3.334, 5.316], [5.415, 13.565, 13.434], [11.444, 5.371, 12.519], [3.001, 7.823, 4.156]], "Si": [[5.067, 10.104, 1.22], [13.252, 10.484, 0.594], [2.964, 11.22, 1.443], [1.21, 4.177, 12.332], [9.956, 0.958, 4.209], [2.632, 12.416, 3.51], [12.101, 2.869, 12.025], [7.861, 5.643, 6.673], [4.945, 6.727, 2.822]], "Te": [[0.181, 1.972, 12.992], [9.409, 8.773, 4.889], [7.059, 9.863, 11.743], [13.384, 10.512, 6.798], [3.263, 9.523, 8.951], [6.756, 3.717, 7.786], [4.936, 4.162, 3.009], [3.778, 1.362, 10.628], [11.391, 13.259, 8.731], [11.181, 0.941, 1.964], [0.207, 6.601, 9.168], [8.125, 7.003, 0.772], [8.09, 0.756, 10.379], [11.548, 9.105, 13.296], [13.092, 12.636, 13.384], [1.411, 9.347, 0.657], [8.676, 4.902, 4.348], [12.421, 10.631, 2.948], [10.333, 1.286, 12.748], [3.995, 5.519, 9.899], [0.229, 13.2, 3.371], [10.021, 6.14, 7.914], [12.664, 3.216, 2.372], [8.611, 4.964, 11.33], [3.03, 11.283, 5.736], [6.624, 1.966, 13.986], [11.852, 6.803, 2.303], [3.971, 0.465, 3.344], [7.602, 1.768, 3.863], [1.327, 13.116, 9.739], [0.99, 1.072, 7.008], [4.604, 7.69, 0.469], [12.473, 2.828, 9.543], [10.546, 9.244, 9.662], [8.972, 12.152, 0.842], [3.468, 4.284, 13.433], [2.576, 13.2, 13.952], [11.168, 2.125, 6.056], [9.57, 12.582, 4.613], [0.055, 6.154, 13.357], [5.167, 0.526, 7.233], [7.17, 11.355, 7.66], [1.154, 5.997, 3.135], [6.264, 7.594, 6.522], [6.228, 10.0, 3.423]]}}, "structure_relaxed_by_dft": {"cubic_cell_side_angstrom": 14.091, "positions_angstrom": {"Ge": [[11.338, 6.418, 4.943], [5.294, 12.353, 5.816], [7.413, 7.212, 3.344], [12.667, 13.654, 6.547], [10.357, 11.635, 12.864], [6.55, 11.326, 13.966], [2.016, 4.548, 1.519]], "Sb": [[10.065, 9.259, 2.137], [2.252, 7.663, 10.35], [13.462, 11.027, 9.872], [6.29, 2.803, 11.684], [4.134, 3.366, 5.375], [1.006, 2.258, 2.961], [10.195, 5.229, 0.895], [3.461, 11.169, 10.543], [4.065, 5.902, 6.773], [8.993, 11.54, 10.488], [1.188, 3.975, 9.585], [10.886, 10.459, 7.227], [7.648, 0.864, 7.062], [9.558, 3.721, 9.504], [6.585, 13.007, 3.539], [5.514, 13.078, 9.622], [1.185, 3.298, 5.66], [5.494, 13.525, 12.904], [11.52, 5.61, 12.416], [3.149, 7.642, 4.622]], "Si": [[5.004, 10.12, 1.353], [13.125, 10.695, 0.566], [2.916, 11.347, 1.344], [1.196, 4.247, 12.222], [9.808, 0.763, 4.442], [2.5, 12.64, 3.282], [12.12, 3.022, 12.139], [8.299, 5.387, 6.63], [4.988, 6.825, 2.915]], "Te": [[0.202, 2.125, 13.167], [9.775, 8.661, 5.253], [7.058, 9.887, 11.866], [13.647, 9.953, 7.226], [3.374, 9.333, 8.409], [6.963, 3.573, 7.906], [4.561, 4.291, 2.609], [3.993, 1.413, 10.584], [11.734, 13.138, 9.187], [11.032, 1.012, 2.243], [0.26, 6.524, 8.755], [8.058, 7.086, 0.645], [8.397, 0.947, 10.766], [11.355, 9.21, 13.467], [12.742, 12.723, 13.195], [1.293, 9.534, 0.538], [9.177, 4.79, 4.338], [12.324, 10.91, 2.937], [10.188, 1.487, 12.863], [4.026, 5.414, 10.022], [0.161, 13.612, 3.097], [10.391, 5.94, 7.912], [12.43, 3.324, 2.721], [8.541, 5.189, 11.641], [2.865, 11.409, 5.443], [6.438, 1.671, 0.205], [11.928, 7.036, 2.21], [4.022, 0.499, 3.053], [7.393, 1.7, 4.293], [1.426, 12.912, 9.777], [1.023, 0.81, 6.994], [4.386, 7.779, 0.587], [12.574, 2.809, 9.677], [10.059, 9.102, 9.635], [8.851, 12.166, 0.876], [3.646, 4.641, 12.833], [2.827, 13.084, 13.598], [10.942, 1.774, 6.454], [9.235, 12.47, 4.855], [0.148, 6.201, 13.374], [4.681, 0.459, 7.216], [6.667, 11.035, 7.533], [1.104, 6.216, 3.426], [6.586, 7.249, 6.723], [6.209, 9.851, 3.531]]}}, "run_times": ["a learned potential's quench at 0.5 K/ps in LAMMPS, 4 melts to a run, 4 runs (400 atoms): 4,784 to 4,822 s each on 4 vCPUs (AMD EPYC).", "a learned potential's quench of 6 small cells in LAMMPS (80 atoms): 202 s on 4 vCPUs (AMD EPYC).", "r²SCAN-D3 relaxation, 6 runs (79 to 81 atoms): 85 to 536 s each on 16 vCPUs (AMD EPYC, Intel Xeon).", "r²SCAN-D3 single point, 6 runs (79 to 81 atoms): 8 to 17 s each on 16 vCPUs (AMD EPYC, Intel Xeon).", "HSE06 single point, 6 runs (79 to 81 atoms): 33 to 81 s each on 16 vCPUs (AMD EPYC, Intel Xeon)."]}